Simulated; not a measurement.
{"formula": "FrRbNaSb", "space_group": "P-3m1", "property": "effective masses", "method": {"name": "r²SCAN+rVV10 without spin–orbit coupling or phonons, as the bare bands' conductivity masses, averaged over each edge's carriers at 300 K", "program": "The DFT code and BoltzTraP2 26.3.1"}, "notes": ["A carrier's mass is the harmonic mean over directions.", "The distance to the next band is the least at one k-point, among the states within 0.1 eV of the edge.", "Spin–orbit coupling on its heavy atoms can change the masses markedly.", "Spin–orbit coupling splits a degenerate valence top, and can make the holes' density-of-states mass lighter.", "The remaining notes are on the crystal's structure and ground state.", "Nearly all the compounds of Fr from which the hull is built are copies of like elements' compounds, so a missing competing phase is likelier than usual.", "Without spin–orbit coupling, a narrow gap in r²SCAN+rVV10 of a compound of Sb, Te, Hg or Tl can be too wide as well as too narrow.", "With spin–orbit coupling a gap in r²SCAN+rVV10 is usually too narrow, so it needn't be nearer the real one than the gap without."], "caution": "Some of these results are doubtful; see the notes after them.", "structure": {"cell": {"a": 5.72, "c": 12.375}, "sites": [["Fr", "2d", "1/3", "2/3", 0.0953], ["Rb", "2d", "1/3", "2/3", 0.4192], ["Na", "2c", 0, 0, 0.2717], ["Sb", "2d", "1/3", "2/3", 0.732]], "relaxed_in": "r²SCAN+rVV10", "starting_structure": "a guess, made by putting other elements into another crystal's structure, with its cell estimated from like compounds, by learned potentials and a fit to DFT's volumes"}, "values": {"electron_mass_mₑ": 0.16, "electron_masses_by_direction_mₑ": {"in the ab plane": 0.14, "along c": 0.19}, "electron_density_of_states_mass_mₑ": 0.15, "effective_density_of_conduction_states_at_300_K_per_cm3": 1.4e+18, "conduction_bottom_at": "Γ", "distance_to_the_next_conduction_band_eV": 1.76, "hole_mass_mₑ": 3.2, "hole_masses_by_direction_mₑ": {"in the ab plane": 3.1, "along c": 3.5}, "hole_density_of_states_mass_mₑ": 7.3, "effective_density_of_valence_states_at_300_K_per_cm3": 4.9e+20, "valence_top_at": "Γ", "distance_to_the_next_valence_band_eV": 0.0}, "ground_state": {"method": "r²SCAN+rVV10", "program": "dft", "energy_above_hull_meV_per_atom": 4, "magnetic_order": "none"}, "notes_on_the_results": {"notes": ["Two bands meet at the valence top, to within 5 meV."], "on_the_method": {"known_error": "We have no test on bands as narrow as its holes', whose masses depend strongly on the functional, and whose real carriers often hop as small polarons, while in our tests the electrons' masses of 12 semiconductors were 8% off HSE06's."}}, "run_times": {"this_property": ["r²SCAN+rVV10 single point with band energies, 2 runs (8 atoms, 72 k-points): 51 s (bands at 36 k-points) and 58 s (bands at 28 k-points) on 4 vCPUs (Intel Xeon).", "r²SCAN+rVV10 single point with band energies, 4 runs (8 atoms, 72 k-points): from 18 s (bands at 90 k-points) to 31 s (bands at 158 k-points) on 16 vCPUs, summing to 1.7 min.", "BoltzTraP2, band interpolation and Boltzmann transport (8 atoms, 6 bands, 284 irreducible k-points): 19 s on 4 vCPUs (AMD EPYC).", "Together these used 36 vCPU-minutes."]}}